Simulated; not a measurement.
{"formula": "Mn2GaV2Se8", "space_group": "Imm2", "property": "plasma frequency and Fermi velocity", "method": {"name": "r²SCAN", "program": "The DFT code and BoltzTraP2 26.3.1", "known_error": "In our tests on 28 metals, its plasma frequencies missed the measured ones by 13% in the median and were mostly too high, most of all in the magnets Fe and FeSn, at 1.7 and 2.6 times the measured."}, "notes": ["BoltzTraP2 interpolated the bands from 865 irreducible k-points. The sums over the Fermi surface are at 300 K, without spin–orbit coupling. The plasma frequency is Drude's, unscreened. All electrons are taken to have one mean free path λ, which isn't calculated. Correlations that make electrons heavier are left out.", "These are the figures of the magnetic order that is given, and can change much with that order.", "The remaining notes are on the crystal's structure and ground state.", "Without a U, r²SCAN can turn an insulating sulfide or selenide with moments into a metal, as r²SCAN did GaV₄S₈ in our tests, though most such metals had no gap in HSE06 either.", "r²SCAN can give a metal moments that are too large, or that the real one lacks, and can choose the wrong order."], "caution": "Some of these results are doubtful; see the notes after them.", "values": {"plasma_frequency_eV": 0.62, "rms_fermi_velocity_1e5_m_per_s": 1.21, "resistivity_times_mean_free_path_1e-16_ohm_m2": 173, "lowest_plasma_frequency_eV": 0.48, "highest_plasma_frequency_eV": 0.81, "resistivity_times_mean_free_path_along_best_axis_1e-16_ohm_m2": 107, "resistivity_times_mean_free_path_along_worst_axis_1e-16_ohm_m2": 268, "spin_polarisation_of_current_percent": 98}, "structure": {"cell": {"a": 7.288, "b": 7.392, "c": 10.63}, "sites": [["Mn", "4d", 0, 0.2401, 0], ["Ga", "2a", 0, 0, 0.3736], ["V", "4c", 0.2156, 0, 0.7624], ["Se", "4c", 0.237, 0, -0.0026], ["Se", "4c", 0.2623, 0, 0.5157], ["Se", "4d", 0, 0.2516, 0.7606], ["Se", "4d", 0, 0.2752, 0.2494]], "relaxed_in": "r²SCAN", "starting_structure": "a guess, made by putting other elements into another crystal's structure, and relaxing or resizing it with learned potentials"}, "ground_state": {"method": "r²SCAN", "program": "dft", "energy_above_hull_meV_per_atom": 6, "magnetic_order": "ferromagnetic"}, "notes_on_the_results": {"notes": ["The plasma frequency is 0.81 eV along b, 0.51 along a and 0.48 along c, with a root mean square of 0.62.", "The resistivity times λ is 107 × 10⁻¹⁶ Ω m² along b, 236 along a and 268 along c, with a harmonic mean of 173.", "The mean plasma frequency is 0.62 eV for the majority spin and 0.06 eV for the minority spin, which add in squares. In these sums the two spins have 0.22 and 0.00 states per eV and atom. With one relaxation time, the current's spin polarisation is 98%, in favour of the majority spin.", "In this method it has few carriers, whose number rests on a slight overlap of the bands, so these figures are only rough."]}, "run_times": {"this_property": ["r²SCAN single point with band energies, 8 runs (13 atoms, 300 k-points, spin-polarised): from 34 s (bands at 48 k-points) to 2.3 min (bands at 320 k-points) on 16 vCPUs (AMD EPYC), summing to 13 min.", "BoltzTraP2, band interpolation and Boltzmann transport, 4 runs (13 atoms): from 3 s (8 bands, 48 irreducible k-points) to 6 s (9 bands, 865 irreducible k-points) on 4 vCPUs (AMD EPYC), summing to 17 s.", "Together these used 3.5 vCPU-hours."]}}